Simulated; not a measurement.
{"formula": "Ta2Pd3S8", "space_group": "Pbam", "property": "effective masses", "method": {"name": "r²SCAN without spin–orbit coupling or phonons, as the bare bands' conductivity masses, averaged over each edge's carriers at 300 K", "program": "The DFT code and BoltzTraP2 26.3.1", "known_error": "In our tests against HSE06 with spin–orbit coupling, r²SCAN's mean masses were 8% off for the electrons of 12 semiconductors and 13% off for the holes of nine, which were mostly too light."}, "notes": ["A carrier's mass is the harmonic mean over directions.", "The distance to the next band is the least at one k-point, among the states within 0.1 eV of the edge.", "Spin–orbit coupling splits a degenerate valence top, and can make the holes' density-of-states mass lighter.", "Coordinates of k are in the reciprocal axes of the conventional cell."], "caution": "Some of these results are doubtful; see the notes after them.", "structure": {"cell": {"a": 10.639, "b": 14.773, "c": 3.452}, "sites": [["Pd", "2a", 0, 0, 0], ["Pd", "4g", 0.1391, 0.2758, 0], ["Ta", "4h", 0.1994, 0.8776, 0.5], ["S", "4g", 0.0341, 0.8441, 0], ["S", "4g", 0.2202, 0.9982, 0], ["S", "4h", 0.0724, 0.3737, 0.5], ["S", "4h", 0.2349, 0.7152, 0.5]], "relaxed_in": "r²SCAN", "starting_structure": "a guess, made by putting other elements into another crystal's structure, and relaxing or resizing it with learned potentials"}, "values": {"electron_mass_mₑ": 0.78, "electron_masses_by_direction_mₑ": {"along c": 0.39, "along a": 1.1, "along b": 2.7}, "electron_density_of_states_mass_mₑ": 1.7, "effective_density_of_conduction_states_at_300_K_per_cm3": 5.7e+19, "conduction_bottom_at": "near k = (0, 0, 0.22)", "distance_to_the_next_conduction_band_eV": 0.0, "hole_mass_mₑ": 1.3, "hole_masses_by_direction_mₑ": {"along a": 1.1, "along c": 1.2, "along b": 1.8}, "hole_density_of_states_mass_mₑ": 2.3, "effective_density_of_valence_states_at_300_K_per_cm3": 8.7e+19, "valence_top_at": "zone-boundary point k = (0, 0.5, 0)", "distance_to_the_next_valence_band_eV": 0.0}, "ground_state": {"method": "r²SCAN", "program": "dft", "energy_above_hull_meV_per_atom": 0, "magnetic_order": "none"}, "notes_on_the_results": {"notes": ["Two bands meet at the valence top.", "HSE06 puts the conduction bottom at zone-boundary point k = (0, 0, 0.5), so the electrons' masses may differ from these.", "The remaining notes are on the crystal's structure and ground state.", "At its size, the gap in r²SCAN is typically 20 to 40% too narrow, by our tests, and can be under half the real one."]}, "run_times": {"this_property": ["r²SCAN single point with band energies, 6 runs (26 atoms, 20 k-points): from 13 s (bands at 28 k-points) to 61 s (bands at 320 k-points) on 16 vCPUs (AMD EPYC), summing to 4.2 min.", "r²SCAN single point with band energies (26 atoms, 20 k-points, bands at 1 k-point): 20 s on 4 vCPUs (AMD EPYC).", "BoltzTraP2, band interpolation and Boltzmann transport (26 atoms, 11 bands, 650 irreducible k-points): 14 s on 4 vCPUs (AMD EPYC).", "Together these used 69 vCPU-minutes."]}}